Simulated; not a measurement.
{"property": "local vibrational modes of a defect", "host": "hafnon, HfSiO₄", "formula": "HfSiO4", "defect": "F on a site of O paired with Y on a site of Hf", "symbol": "F_O–Y_Hf", "charge": "0", "space_group_of_the_host": "I4_1/amd", "series": ["Local modes of F on a site of O paired with another defect, in hafnon, HfSiO₄", "Local modes of F_O–Y_Hf in hafnon, HfSiO₄, by charge", "Local modes of F_O–Y_Hf(0) across hosts"], "method": "Every value is calculated by DFT, and not measured, in the plane-wave PAW program VASP 6.6.1, and is in the meta-GGA r²SCAN unless it's under another method's name. The cell has 96 sites, on the lattice of r²SCAN in our DFT code, with one mean-value k-point, a cutoff of 500 eV and the PAW files F_GW_new, Hf_sv_GW, O_GW_new, Si and Y_sv. Each run began with a rough one in PBEsol. The form and spin that it starts from were the lowest at this charge in HSE06, in a search of many sites, shapes and spins in our DFT code, on an earlier build, in which this charge is stable for some Fermi levels. That leaves out states whose carrier spreads into the host's bands. Such a search misses a lower form in about 4% of cases. r²SCAN relaxed that start, and moved the light atom (F#1) by ±0.02 Å along three axes. The other force constants began as the perfect supercell's in r²SCAN, with guessed springs for new bonds. Those that a local mode needs were then calculated, by further moves along it, until at least 95% of it lay along calculated moves. That analysis is by our own code. To compare methods, the screened hybrid HSE06 and the GGAs PBEsol and RPBE were each set to relax the defect in that cell, and to move it there along the highest of those modes, up to three (only the highest of a degenerate set), allowing for a small change in their shape. All keep that one lattice. Each method's own would change its values. There is no dispersion term, spin–orbit coupling, temperature or zero-point expansion of the lattice.", "lab_check": "For modes of heavier atoms, r²SCAN passed a check against 45 measured lines in semiconductors, with none in an oxide. It found no mode for one. Its harmonic values of the rest were 2.0% off on average and 9% at worst, and its changes between defects in one host were 8% off, with the right sign in 269 of the 270 that were over 3%. HSE06 was about 2% off, and PBEsol and RPBE 3 to 4% too low. Over both H and heavier atoms, 45 isotope shifts were 4.6% off. Most of the measured lines were read in abstracts, reviews and tables, and no mode in a gap of the host's bands was among them.", "known_error": "In 95 defects in oxides, nitrides and other crystals with wide gaps, a cell of about twice this size changed local modes by 0.5% on average and 2.6% at most, but for one that relaxed otherwise. A 2×2×2 k-mesh changed those of about 120 defects by 0.2% on average and 3% at most. Harder PAW files at 950 eV changed 115 defects' modes by 0.5% on average and 7% at most. Moving every atom changed three defects' by at most 0.2%. A mode near a band's edge can count as local in one cell and not in another, and one can be missed if it's weakly localised, above all in a gap, or if it lies mostly on a displaced neighbour. Under 1,000 cm⁻¹ HSE06's values, which come from its forces, are now and then rough. ", "definitions": "A local mode here lies outside the perfect crystal's phonon bands (over 1% above their top, or in a gap and 2.5% clear of them), and has at least 30% of its kinetic energy on the light atoms and their neighbours. The defect's other atoms may have modes of their own, which are given apart, and only where they were calculated and lie over 2% above the bands. The point group is that of the atoms within about 3 Å of the defect, to 0.05 Å. Modes that it makes degenerate are given as one, at their mean, since the cell's shape and its k-points can split them, and can lower the point group too. Wavenumbers are harmonic unless they're called anharmonic, and are for each element's commonest isotope. Whether a mode shows in infrared absorption or Raman scattering isn't calculated. A light atom's force constants and own wavenumbers are with every other atom held, along its three principal axes, and aren't lines of a spectrum. Its quartiles are those of the wavenumbers among which its kinetic energy along that axis is shared once all atoms move. Inside the host's bands these are rough, since they rest mostly on the perfect crystal's force constants, and are no sharp lines. A small v is a vacancy.", "structure_in_r²SCAN": {"shape": "One F lies on a 3-fold site of O, with 1 Si at 1.65 Å, 1 Y at 2.30 Å and 1 Hf at 2.48 Å. One Y lies on an 8-fold site of Hf, with 7 O at 2.15 to 2.39 Å and 1 F at 2.30 Å. Those two atoms are 2.30 Å apart.", "point_group": "Cs", "atoms_Å": {"F#1": "0.000 0.000 0.000", "Si#2": "0.000 -1.311 -1.007", "Y#3": "0.000 2.233 0.560", "Hf#4": "-0.001 -1.204 2.169"}, "largest_force_left_eV/Å": 0.002}, "electrons_in_r²SCAN": {"net_spin_μB": 0, "least_gap_within_one_spin_at_the_k_point_eV": 5.91, "energies_of_other_net_spins_above_it_unrelaxed_eV": {"2 μB": 5.94}}, "top_of_the_host's_phonon_bands_in_r²SCAN": "1117 cm⁻¹, from the force constants of a perfect cell of 180 sites. Those lack the long-range field of the longest longitudinal optical waves, which may lie higher, or in a gap. Without that field a gap among the optical bands can also close, and a mode in it then isn't listed.", "local_modes": [{"r²SCAN_wavenumber_cm⁻¹": 757, "degeneracy": 1, "lies": "in the gap between the host's phonon bands, from 681 to 877 cm⁻¹", "motion": "It mainly stretches Si#2–F#1.", "shares_of_its_kinetic_energy": {"F#1": 0.59, "Si#2": 0.34}, "moves_for_a_longest_of_1": {"F#1": "0.00 0.87 0.49", "Si#2": "0.00 -0.54 -0.31"}, "changes_of_bonds_with_those_moves": {"F#1–Si#2": 1.61, "F#1–Y#3": -0.97}, "direction_of_F#1's_move": "61° from the c axis", "isotopes_in_r²SCAN": [{"change": "³⁰Si in place of ²⁸Si at Si#2", "wavenumber_cm⁻¹": 748, "shift_cm⁻¹": -8.5}], "by_method_cm⁻¹": {"r²SCAN": 757, "HSE06": 760, "PBEsol": 734, "RPBE": 746}, "methods'_range_as_%_of_their_mean": 3.5}], "light_atoms_in_r²SCAN": [{"atom": "F#1", "neighbours_Å": {"Si#2": 1.653, "Y#3": 2.303, "Hf#4": 2.481}, "principal_axes": [{"axis": "0.00 0.89 0.46", "force_constant_eV/Å²": 29.6, "own_wavenumber_cm⁻¹": 651, "quartiles_cm⁻¹": [400, 760, 760]}, {"axis": "0.02 0.46 -0.89", "force_constant_eV/Å²": 6.14, "own_wavenumber_cm⁻¹": 296, "quartiles_cm⁻¹": [200, 250, 270]}, {"axis": "1.00 -0.01 0.01", "force_constant_eV/Å²": 3.14, "own_wavenumber_cm⁻¹": 212, "quartiles_cm⁻¹": [130, 160, 220]}]}], "bonds_by_method_Å": {"F#1–Si#2": {"r²SCAN": 1.653, "HSE06": 1.649, "PBEsol": 1.664, "RPBE": 1.662}}, "host_crystal": {"primitive_cell_Å": ["3.2906 3.2906 2.9854", "-3.2906 -3.2906 2.9854", "3.2906 -3.2906 -2.9854"], "supercell_matrices": {"96 sites": [[-2, 0, 0], [0, 0, -2], [-2, -2, -2]]}}, "run_times": ["r²SCAN relaxation, force constants and local modes, in VASP, in the small cell (96 atoms): 1,961 s on 16 vCPUs (AMD EPYC).", "HSE06 relaxation and displacements, in VASP, in the small cell (96 atoms): 2,728 s on 32 vCPUs (AMD EPYC).", "PBEsol relaxation and displacements, in VASP, in the small cell (96 atoms): 396 s on 16 vCPUs (AMD EPYC).", "RPBE relaxation and displacements, in VASP, in the small cell (96 atoms): 554 s on 16 vCPUs (AMD EPYC).", "r²SCAN single point at another spin, in VASP, in the small cell, begun again by direct minimisation as density mixing had failed (96 atoms): 1,464 s on 16 vCPUs (AMD EPYC)."]}